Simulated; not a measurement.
{"interface": "coincidence interface of Rh(111) with O-terminated α-quartz SiO2(0001)", "series": ["Clean interfaces of Rh(111) with liners and caps", "Clean interfaces of conductors with O-terminated α-quartz SiO2(0001)"], "method": "Plane-wave PAW r²SCAN in our DFT code, at 0 K, with a smooth cutoff centred on 540 eV. The cell is a superlattice of 160 atoms and 81 Å², with no vacuum. The wire, Rh, has its own lattice, and its partner is strained to fit. The atoms and the period were relaxed with 3×3 k-points in the plane and 0.25 eV of Gaussian smearing. The works are from single points with 5×5 k-points and 0.2 eV, extrapolated to no smearing, each with a search for lower electronic states, magnetic ones included. The superlattice's k-points are staggered along z on purpose, for which our DFT code can warn of an asymmetric mesh. A parted cell has 13 Å of vacuum and a dipole correction, and was shaken and relaxed, with the atoms at the superlattice's second interface held. No reconstruction of a bare face was searched for. r²SCAN+rVV10, PBEsol and RPBE are single points on those structures, scaled to their own volumes of Rh.", "search": "The learned potentials PET-MAD-XS and PET-MAD proposed forms of a slab, in two independent searches. They made 136 relaxations and 128 short anneals, over translations of one crystal and over the number of Rh atoms at the interface. DFT's low forms then had 20 anneals of 20 ps on another learned potential. The orientation and the partner's termination were chosen, and not searched. The interface was kept sharp, so mixing and reaction weren't tried. r²SCAN relaxed 27 of the forms. The lowest (on the finer mesh, where several were close), or a more symmetric one within 0.03 eV of it, was closed into the superlattice, whose second interface is as cut. That was relaxed again when shaken, and with the potential's likeliest vacancies and extra Rh atoms. Nothing there was over 0.05 eV lower.", "known_errors": "On the same structures of nine interfaces with small repeats and no magnetic metal, two of them with compound wires, VASP's r²SCAN (with rVV10 for one), on other k-points, gave works of separation within 0.05 J/m², and within 1.4%, of our DFT code's. In 12 interfaces with elemental wires that were drawn at random, and in five on SiO2, further anneals of twice the length, from another seed, found no form over 0.05 eV lower. No conductor's thickness was tested. A real liner is often amorphous, off its formula, oxidised or mixed with the wire, and a small cell has no widely spaced misfit dislocations.", "lab_check": "This sort missed its lab check, of works of adhesion. Differences between pairs were off by 1.35 J/m², or 143% of their measured size. Ours was the weakest of the one to three interfaces that we calculated for a pair. Those are at 0 K, and their bare faces can be far more reactive than real ones, while most measurements were made hot.", "doubts": ["Some of these results are doubtful; see the notes after them."], "works": {"about": "The work of adhesion parts the two materials, and leaves a perfect face of Rh, for which any atoms come from or go to its bulk. Where the interface had moved the partner's atoms far, its face was also relaxed as cut, and the lower one counts. The work of separation leaves each face with the atoms that it had at the interface, in the nearest minimum, which needn't be their lowest. The last work parts the wire itself, and leaves its 14 nearest atoms in the cell on the partner, in the nearest minimum. The cut just behind its first, partial layer wasn't tried, and may be weaker.", "work_of_adhesion_J_m2": {"r²SCAN": 3.69, "r²SCAN+rVV10": 4.13, "PBEsol": 3.47, "RPBE": 2.58}, "work_of_parting_within_the_wire_J_m2": {"r²SCAN": 4.72, "r²SCAN+rVV10": 5.44, "PBEsol": 5.3, "RPBE": 3.96}, "bonds_that_the_partners_bare_face_formed_in_r²SCAN_A": {"O-O": [1.61, 1.61, 1.61, 1.61]}, "weaker_cut_by_the_works_of_separation_and_of_parting": {"between the materials": ["r²SCAN", "r²SCAN+rVV10", "PBEsol", "RPBE"]}}, "r²SCAN": {"surface_cells_of_wire_and_partner": [13, 4], "angle_between_their_shortest_lattice_vectors_deg": 13.9, "wire_strain_percent": 0, "partner_principal_strains_percent": [-1.5, -1.5], "wire_thickness_A": 14.8, "partner_thickness_A": 11.1, "wire_atoms_in_a_full_layer": 13, "wire_atoms_added_at_the_interface": 1, "wires_outer_layers": [{"atoms": 1, "spacing_from_the_partners_first_layer_A": -0.61}, {"atoms": 13, "spacing_from_the_partners_first_layer_A": 1.71}], "pairs_across_the_interface": {"Rh-O": {"shortest_A": 1.97, "within_2.5_A": {"pairs_per_nm2": 20.9, "mean_A": 2.13}}, "Rh-Si": {"shortest_A": 2.73, "within_3.04_A": {"pairs_per_nm2": 3.7, "mean_A": 2.9}}}, "layers": {"the wire's first layer": {"Rh": {"atoms": 1, "bader_charge_e": 0.92, "range_of_heights_A": 0.0}}, "the wire's second layer": {"Rh": {"atoms": 13, "bader_charge_e": 0.22, "range_of_heights_A": 0.33}}, "the partner's first layer": {"O": {"atoms": 4, "bader_charge_e": -1.32, "range_of_heights_A": 0.17}}, "the wire's middle": {"Rh": {"atoms": 13, "bader_charge_e": 0.0}}, "the partner's middle": {"O": {"atoms": 16, "bader_charge_e": -1.68}, "Si": {"atoms": 4, "bader_charge_e": 3.37}}}, "work_functions_of_the_bare_faces_eV": {"wire": 5.13}, "sum_of_the_sizes_of_the_atoms_moments_muB": {"joined": 0.0, "parted between the materials": 6.3, "parted within the wire": 12.1}, "with_more_or_fewer_of_the_wires_atoms": {"about": "These are on the relaxations' mesh, with atoms taken from or given to bulk Rh. The search's slabs have only about 8 Å of the wire, with a free face, and could slide and rebuild. Their silica's far side is bare and held as cut. The defects began in the wire's first two layers, and were relaxed with the period and the second interface held, so the two can differ.", "lowest_formation_energy_found_in_the_superlattice_eV": {"vacancy": 0.14, "extra atom": 0.8}}}, "structure": {"about": "The superlattice's repeat, relaxed in r²SCAN, in Å. The interface is at z = 12.95, with the wire below it, and x is the wire's [-101].", "cell": [[9.406, 2.327, 0.0], [-6.718, 6.982, 0.0], [1.248, 0.172, 25.909]], "atoms": ["Rh -0.219 5.517 1.031", "Rh 3.824 3.201 1.035", "Rh 6.520 3.210 1.040", "Rh 2.508 0.870 1.048", "Rh 1.153 7.863 1.048", "Rh 5.141 5.526 1.049", "Rh -2.921 5.522 1.054", "Rh 3.844 7.858 1.062", "Rh -0.193 0.853 1.105", "Rh -1.563 3.201 1.105", "Rh 1.156 3.206 1.113", "Rh 2.478 5.519 1.113", "Rh -1.546 7.836 1.118", "Rh -4.239 4.744 3.242", "Rh 7.859 2.398 3.243", "Rh 3.828 4.728 3.255", "Rh -0.207 7.052 3.256", "Rh -5.575 7.058 3.260", "Rh 2.487 2.405 3.261", "Rh -0.201 2.405 3.269", "Rh 6.517 4.724 3.270", "Rh 1.136 4.739 3.271", "Rh 5.178 2.401 3.275", "Rh -1.559 4.723 3.279", "Rh -2.881 7.057 3.291", "Rh 2.483 7.054 3.292", "Rh 5.167 3.955 5.457", "Rh -0.204 3.958 5.460", "Rh 6.513 1.633 5.460", "Rh 7.861 3.953 5.460", "Rh -2.898 3.952 5.461", "Rh 2.483 3.956 5.464", "Rh 2.487 8.613 5.466", "Rh -1.545 6.280 5.467", "Rh 1.149 6.289 5.467", "Rh 1.145 1.632 5.467", "Rh 3.825 6.283 5.469", "Rh -4.238 6.283 5.470", "Rh 3.825 1.627 5.474", "Rh -0.189 5.516 7.639", "Rh 5.171 5.513 7.639", "Rh 1.151 7.839 7.655", "Rh -0.205 0.858 7.655", "Rh -1.534 3.175 7.660", "Rh -2.885 5.499 7.660", "Rh 3.819 3.186 7.662", "Rh -1.545 7.835 7.664", "Rh 6.522 3.180 7.669", "Rh 1.133 3.189 7.674", "Rh 2.469 0.857 7.676", "Rh 3.819 7.832 7.684", "Rh 2.479 5.498 7.696", "Rh 5.158 2.414 9.801", "Rh -2.898 7.046 9.806", "Rh -0.194 7.054 9.809", "Rh 5.171 7.054 9.821", "Rh 6.497 4.709 9.844", "Rh -1.523 4.687 9.851", "Rh -5.574 7.039 9.856", "Rh 3.791 4.728 9.857", "Rh -0.205 2.387 9.870", "Rh 7.849 2.389 9.888", "Rh 1.164 4.730 9.910", "Rh 2.460 2.391 9.914", "Rh 2.489 7.052 9.941", "Rh -1.554 6.249 11.897", "Rh 3.835 1.590 11.925", "Rh -2.863 3.960 11.942", "Rh 5.150 3.964 11.952", "Rh 6.478 1.680 11.990", "Rh 7.818 3.999 12.023", "Rh 3.864 6.335 12.037", "Rh -0.179 3.978 12.037", "Rh 2.476 8.617 12.038", "Rh 1.144 1.541 12.048", "Rh -4.189 6.281 12.063", "Rh 1.094 6.397 12.067", "Rh 2.462 3.996 12.224", "O 5.437 6.004 13.638", "O 5.037 1.414 13.720", "O 9.818 2.534 13.729", "O 3.923 3.721 13.729", "O 1.125 4.090 13.810", "O 7.892 4.327 13.991", "O 0.397 6.625 14.126", "O -3.689 6.220 14.269", "Rh -1.656 6.527 14.338", "Si 4.380 2.558 14.750", "Si 8.919 3.392 14.799", "Si 1.167 5.374 14.829", "Si -3.604 4.684 14.839", "O 2.638 5.889 15.259", "O -1.992 4.709 15.338", "O 3.244 1.834 15.632", "O 0.618 1.875 15.663", "O 5.545 3.112 15.701", "O 8.101 2.457 15.859", "O 5.008 6.529 16.147", "O 0.435 4.944 16.216", "Si 1.924 1.579 16.546", "Si 3.517 6.084 16.601", "Si 6.709 2.536 16.667", "Si -1.063 4.677 16.726", "O -0.429 8.038 17.153", "O -4.861 7.067 17.176", "O -1.225 3.229 17.361", "O 3.505 4.707 17.433", "O 3.001 7.272 17.562", "O 1.958 2.598 17.786", "O -1.509 5.812 17.790", "O 6.764 3.480 17.971", "Si 3.760 8.506 18.291", "Si -0.956 7.208 18.438", "Si 2.631 3.861 18.504", "Si 7.348 4.857 18.557", "O 6.167 5.838 18.994", "O 9.301 2.337 19.037", "O 1.437 4.729 19.136", "O -2.164 7.967 19.200", "O 4.807 7.996 19.404", "O 0.259 6.992 19.481", "O 3.611 3.390 19.684", "O -1.080 2.276 19.815", "Si 5.697 6.873 20.138", "Si 1.046 5.815 20.263", "Si 9.111 3.285 20.332", "Si 4.368 2.134 20.344", "O 5.828 2.603 20.811", "O -2.466 5.263 20.874", "O 1.177 1.283 20.880", "O 2.358 6.316 21.049", "O 4.891 6.017 21.221", "O 0.081 5.175 21.365", "O 8.280 2.644 21.554", "O 3.568 1.618 21.648", "Si -1.368 5.138 22.058", "Si 3.538 5.823 22.062", "Si 6.759 2.801 22.110", "Si 2.086 1.313 22.208", "O 3.373 4.377 22.746", "O 6.399 4.162 22.872", "O -1.417 3.805 22.944", "O -4.511 6.906 23.083", "O -1.533 6.417 23.088", "O 6.554 1.607 23.213", "O 1.360 2.375 23.244", "O 3.611 6.901 23.314", "Rh -2.983 6.443 24.559", "Rh 3.714 4.147 24.734", "Rh 5.121 1.808 24.815", "Rh 3.719 8.832 24.817", "Rh -0.327 6.392 24.820", "Rh 6.403 4.155 24.824", "Rh -0.254 1.803 24.829", "Rh 5.032 6.444 24.834", "Rh 1.053 8.769 24.837", "Rh 1.062 4.144 24.845", "Rh 2.333 6.461 24.858", "Rh -1.655 4.065 24.865", "Rh 2.431 1.874 24.937"]}, "notes_on_the_results": {"doubts": ["The bare, oxygen-rich face pairs its oxygens in ways that differ from case to case, and the lowest wasn't searched for, so its works may be high.", "For the parted cell our DFT code warned of lost_moment (in PBEsol and RPBE).", "For the cell that is parted in the wire our DFT code warned of changed_order (in r²SCAN, r²SCAN+rVV10, PBEsol and RPBE) and changed_spin (in PBEsol)."]}, "run_times": ["search for the interface's forms with the learned potentials PET-MAD-XS and PET-MAD, 2 runs (120 atoms): 1,221 to 1,529 s each on 16 vCPUs (AMD EPYC).", "r²SCAN relaxation of a bulk crystal, in our DFT code, 2 runs (4 to 9 atoms): 9 s each on 8 vCPUs (AMD EPYC).", "r²SCAN relaxation, in our DFT code, 38 runs (115 to 161 atoms): 13 to 99 s each on one H200.", "r²SCAN relaxation, in our DFT code, 3 runs (123 to 160 atoms): 16 to 45 s each on one H100.", "anneals by molecular dynamics, and relaxations with a learned potential, and not DFT, 5 runs (118 to 122 atoms): 347 to 440 s each on one shared H100.", "r²SCAN single point, in our DFT code, 9 runs (121 to 160 atoms): 14 to 327 s each on one H200.", "r²SCAN single point, in our DFT code, 2 runs (121 to 160 atoms): 15 to 74 s each on one H100.", "search for the second interface's translation with the learned potential PET-MAD (160 atoms): 182 s on 8 vCPUs (AMD EPYC).", "search for vacancies and extra atoms with the learned potential PET-MAD (160 atoms): 137 s on 16 vCPUs (Intel Xeon).", "r²SCAN+rVV10 relaxation of a bulk crystal, in our DFT code (4 atoms): 11 s on 8 vCPUs (AMD EPYC).", "r²SCAN+rVV10 single point, in our DFT code, 4 runs (159 to 160 atoms): 71 to 254 s each on one H200.", "PBEsol relaxation of a bulk crystal, in our DFT code (4 atoms): 10 s on 8 vCPUs (AMD EPYC).", "PBEsol single point, in our DFT code, 5 runs (159 to 160 atoms): 40 to 158 s each on one H200.", "RPBE relaxation of a bulk crystal, in our DFT code (4 atoms): 10 s on 8 vCPUs (AMD EPYC).", "RPBE single point, in our DFT code, 5 runs (159 to 160 atoms): 36 to 123 s each on one H200.", "r²SCAN+rVV10 single point, in our DFT code (160 atoms): 350 s on one H100."]}